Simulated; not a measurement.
{"title": "Ordered monolayers of R–OH (R = butyl) on bare W(110)", "method": "Plane-wave PAW DFT in VASP 6.6.1, at 0 K with no vibrations. rev-vdW-DF2 relaxed the structures, and r²SCAN+rVV10, optB88-vdW and BEEF-vdW are single points on those. The three vdW-DFs use VASP's recommended PAW datasets at 500 eV, and r²SCAN+rVV10 harder ones at 600 eV. The single points have real-space projectors, a dipole correction and on a metal a finer mesh of k-points than the relaxations. Smearing is Gaussian, of 0.15 eV on a metal and otherwise 0.03, and energies are extrapolated to none. At each density, rigid molecules with extended chains were packed from random starts, the learned potential PET-MAD-S with D3 relaxed and varied the best of those, and DFT relaxed the lowest few. The free molecule is the lowest of up to four conformers, with its chain extended.", "known_errors": "This kind of calculation missed our marks against measured monolayers, each of which was compared at its measured density, or else at the one with the lowest energy per molecule. For 33 layers the change of work function was off by 0.5 to 0.6 eV (69 to 87%, by the functional), mostly too negative, which is about as poor as guessing one value. Only 8 of those were measured from a clean face, and there rev-vdW-DF2 was off by 0.4 eV (56%). The tilts of 22 were off by 23° (109%), mostly too large. The thicknesses of 13 were off by 18%, and the densities of 18 by 19%, both mostly too small. The energies are unchecked. A second, harder search of 55 random layers found a packing over 0.1 eV lower for 3 of them, by up to 0.3 eV (16%). It moved their changes of work function, which depend strongly on the packing, by about 0.14 eV (12%) on average, and by up to 1.6 eV. Finer k-points moved 16 layers' energies by at most 0.02 eV (0.3% on average). The layer is a perfect crystal with at most three molecules in its cell, on a flat face. So small a cell can space the heads unevenly, which overstates a layer's crowding. A real layer has disordered chains, domains and pinholes, and may rebuild the face, as thiolates do on Cu, Ag and Au by binding adatoms. The search started from the stated form of the head, with acidic protons free to move, so another form may be lower. No barrier to forming the layer, or to its falling apart, was calculated. The energies leave out the entropy that a gas loses on binding, and any solvent, so they don't by themselves say which density forms. ", "face": {"name": "bare W(110)", "made": "The slab was cut from the bulk crystal, with 4 atomic layers. The lowest 2 are held at the bulk's places. It keeps the lattice constants of r²SCAN+rVV10, and was relaxed again in each layer's own cell."}, "molecule": {"formula": "C₄H₁₀O", "smiles": "OCCCC", "R": "butyl"}, "equation": "R–OH → RO* + ½ H₂", "notation": "* marks what is on the face, and a negative energy is downhill from the clean face and the gas. A tilt is from the face's normal, and the thickness runs from the clean face's highest atom to each molecule's highest, both other than H, and is averaged over the cell's molecules. The change of work function is that of the vacuum level over the face, against that under the slab.", "layers": [{"molecules_per_nm²": 4.72, "area_per_molecule_Å²": 21.2, "molecules_in_the_cell": 1, "k_points": "9×10", "energy_of_the_equation_per_molecule_eV": {"rev-vdW-DF2": -1.71, "r²SCAN+rVV10": -1.8, "optB88-vdW": -1.86, "BEEF-vdW": -1.35}, "energy_per_area_in_rev-vdW-DF2_eV_per_nm²": -8.1, "change_of_work_function_eV": {"rev-vdW-DF2": -2.47, "r²SCAN+rVV10": -2.58, "optB88-vdW": -2.44, "BEEF-vdW": -2.41}, "work_function_of_the_clean_slab_eV": {"rev-vdW-DF2": 5.1, "r²SCAN+rVV10": 5.02, "optB88-vdW": 5.07, "BEEF-vdW": 5.07}, "tilt_of_each_tail_degrees": [40], "thickness_Å": 5.7, "gauche_bonds_within_the_cell's_tails": 0, "each_molecule's_bonds_to_the_face_Å": ["O–W 2.12, O–W 2.27, O–W 2.29"], "packings_relaxed_with_the_potential": 51, "DFT's_other_packings_above_it_eV_per_molecule": [0.04, 0.24]}, {"molecules_per_nm²": 4.04, "area_per_molecule_Å²": 24.7, "molecules_in_the_cell": 2, "k_points": "5×8", "energy_of_the_equation_per_molecule_eV": {"rev-vdW-DF2": -1.85, "r²SCAN+rVV10": -1.94, "optB88-vdW": -1.98, "BEEF-vdW": -1.49}, "energy_per_area_in_rev-vdW-DF2_eV_per_nm²": -7.5, "change_of_work_function_eV": {"rev-vdW-DF2": -2.2, "r²SCAN+rVV10": -2.31, "optB88-vdW": -2.17, "BEEF-vdW": -2.13}, "work_function_of_the_clean_slab_eV": {"rev-vdW-DF2": 5.1, "r²SCAN+rVV10": 5.02, "optB88-vdW": 5.07, "BEEF-vdW": 5.07}, "tilt_of_each_tail_degrees": [40, 41], "thickness_Å": 5.6, "gauche_bonds_within_the_cell's_tails": 0, "each_molecule's_bonds_to_the_face_Å": ["O–W 2.14, O–W 2.24, O–W 2.24", "O–W 2.14, O–W 2.24, O–W 2.25"], "packings_relaxed_with_the_potential": 78, "DFT's_other_packings_above_it_eV_per_molecule": [0.07, 0.15]}, {"molecules_per_nm²": 3.54, "area_per_molecule_Å²": 28.3, "molecules_in_the_cell": 1, "k_points": "8×8", "energy_of_the_equation_per_molecule_eV": {"rev-vdW-DF2": -1.89, "r²SCAN+rVV10": -1.99, "optB88-vdW": -2.04, "BEEF-vdW": -1.46}, "energy_per_area_in_rev-vdW-DF2_eV_per_nm²": -6.7, "change_of_work_function_eV": {"rev-vdW-DF2": -2.0, "r²SCAN+rVV10": -2.13, "optB88-vdW": -1.98, "BEEF-vdW": -1.96}, "work_function_of_the_clean_slab_eV": {"rev-vdW-DF2": 5.09, "r²SCAN+rVV10": 5.02, "optB88-vdW": 5.06, "BEEF-vdW": 5.06}, "tilt_of_each_tail_degrees": [66], "thickness_Å": 4.6, "gauche_bonds_within_the_cell's_tails": 0, "each_molecule's_bonds_to_the_face_Å": ["O–W 2.14, O–W 2.24, O–W 2.25"], "packings_relaxed_with_the_potential": 60, "DFT's_other_packings_above_it_eV_per_molecule": [0.02, 0.34]}], "between_the_densities": {"molecules_per_nm²_with_the_lowest_energy_per_molecule": {"rev-vdW-DF2": 3.54, "r²SCAN+rVV10": 3.54, "optB88-vdW": 3.54, "BEEF-vdW": 4.04}, "one_density_is_within_0.05_eV_of_the_lowest_in_every_method": true, "energy_of_each_added_molecule_eV": {"from 3.54 to 4.04 per nm²": {"rev-vdW-DF2": -1.5, "r²SCAN+rVV10": -1.6, "optB88-vdW": -1.6, "BEEF-vdW": -1.7}, "from 4.04 to 4.72 per nm²": {"rev-vdW-DF2": -0.9, "r²SCAN+rVV10": -1.0, "optB88-vdW": -1.1, "BEEF-vdW": -0.5}}, "note": "An added molecule's energy is a small difference between two layers, which magnifies their errors several times."}, "structure_of_one_layer": {"molecules_per_nm²": 4.72, "cell_Å": [[0.913, 5.162, 0.0], [-3.65, 2.581, 0.0], [0.0, 0.0, 30.0]], "atoms_Å": ["W -2.74 3.87 1.00 held", "W -1.83 5.16 3.24 held", "W -1.82 1.28 5.49", "W -0.86 2.55 7.69", "W 0.00 3.87 1.00 held", "W 0.00 0.00 3.24 held", "W -2.73 3.86 5.49", "W -1.79 5.13 7.69", "W -1.83 1.29 1.00 held", "W -0.91 2.58 3.24 held", "W 0.01 3.87 5.49", "W -3.63 2.57 7.66", "O -2.41 1.69 9.15", "C -2.63 1.78 10.58", "C -1.57 2.65 11.24", "C -1.81 2.84 12.74", "C -0.72 3.68 13.40", "H -2.61 0.75 10.98", "H -3.65 2.19 10.74", "H -0.58 2.20 11.06", "H -1.56 3.63 10.72", "H -2.80 3.32 12.89", "H -1.88 1.86 13.24", "H 0.27 3.20 13.29", "H -0.91 3.83 14.47", "H -0.65 4.67 12.92"]}, "run_times": ["rev-vdW-DF2 relaxation of a molecule in VASP, with the learned potential PET-MAD-S choosing the steps, 2 runs (15 atoms): 256 to 331 s each on 32 vCPUs (AMD EPYC).", "single points of a molecule in VASP, in rev-vdW-DF2, optB88-vdW, BEEF-vdW (15 atoms): 272 s on 32 vCPUs (AMD EPYC).", "single points of a molecule in VASP, in r²SCAN+rVV10 (15 atoms): 201 s on 32 vCPUs (AMD EPYC).", "rev-vdW-DF2 relaxation of a molecule in VASP, with the learned potential PET-MAD-S choosing the steps (2 atoms): 160 s on 8 vCPUs (AMD EPYC).", "single points of a molecule in VASP, in rev-vdW-DF2, optB88-vdW, BEEF-vdW (2 atoms): 206 s on 8 vCPUs (AMD EPYC).", "single points of a molecule in VASP, in r²SCAN+rVV10 (2 atoms): 183 s on 8 vCPUs (AMD EPYC).", "search over packings with the learned potential PET-MAD-S and D3, 2 runs (26 to 30 atoms): 116 to 119 s each on 16 vCPUs (AMD EPYC, Intel Xeon).", "rev-vdW-DF2 relaxation in VASP, with the learned potential PET-MAD-S choosing the steps, 14 runs (12 to 30 atoms): 464 to 2,347 s each on 16 vCPUs (AMD EPYC, Intel Xeon).", "single points in VASP, in rev-vdW-DF2, optB88-vdW, BEEF-vdW, 8 runs (12 to 30 atoms): 1,224 to 3,481 s each on 16 vCPUs (AMD EPYC).", "single points in VASP, in r²SCAN+rVV10, 6 runs (12 to 56 atoms): 1,625 to 5,904 s each on 32 vCPUs (AMD EPYC).", "single points in VASP, in rev-vdW-DF2, with spin, 2 runs (26 to 30 atoms): 690 to 807 s each on 16 vCPUs (AMD EPYC).", "search over packings with the learned potential PET-MAD-S and D3 (56 atoms): 352 s on 32 vCPUs (AMD EPYC).", "rev-vdW-DF2 relaxation in VASP, with the learned potential PET-MAD-S choosing the steps, 3 runs (56 atoms): 760 to 1,610 s each on 32 vCPUs (AMD EPYC, Intel Xeon).", "single points in VASP, in rev-vdW-DF2, optB88-vdW, BEEF-vdW, 2 runs (56 atoms): 2,404 to 2,880 s each on 32 vCPUs (AMD EPYC, Intel Xeon).", "single points in VASP, in rev-vdW-DF2, with spin (56 atoms): 901 s on 32 vCPUs (Intel Xeon)."]}